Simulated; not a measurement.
{"material": "P4₂/mnm MgH₂(100) on P6₃/mmc MoTe₂(0001)", "family": "junctions of semiconductors and insulators", "design": {"substrate": "MoTe2", "film": "MgH2", "fit": 1}, "method": "One abrupt interface between two stoichiometric slabs in vacuum, at 0 K, with the film strained to the substrate. Indices are on the axes of each space group's standard setting. Each crystal was relaxed beforehand in r²SCAN+rVV10 in VASP. The learned potential PET-MAD ranked its faces and endings, and with D3 chose the arrangement, and but for magnetic metals and some other magnets set the film's thinning and inner displacements and each slab's far face, which DFT holds as they are. r²SCAN+rVV10 in our DFT code (PAW, 480 eV, dipole correction) relaxed up to 6 Å on each side of the interface, and the same atoms of each slab alone, for up to three pairs of endings. The values are those of the pair with the highest work of separation less the cost of its two cuts, which is the potential's less what the bare slabs gain in DFT. Band edges are those of the unstrained bulk crystals in HSE06, plus any spin–orbit shift from r²SCAN in VASP, lined up by the atoms' potentials in each slab's middle, and followed to the interface along any field there.", "check_against_measurements": {"summary": "The valence offsets were compared with published measurements on 103 pairs, whatever face was measured, and the conduction offsets on 40, many of them derived from measured gaps. They were 0.91 and 0.93 eV off (root mean square). Half of the valence offsets were within 0.38 eV, but 19 missed by over 1 eV, and the worst by 3.9 eV. Sorted afterwards, those with a face that is said to be made neutral by a partly filled plane, or with a warning of a field, did no better than predicting no change, and those with a gap of over 6 eV were about 1.2 eV off. The work and the dipole are unchecked. About a fifth of the library was added after this comparison: most of its magnets, ordered alloys and semimetals, every crystal of over 24 atoms, and those with Pr, Nd or a noble gas.", "properties": {"valence offset": {"bar": "missed, with a mean error in a change of 0.92 eV, against a bar of 0.35 and 1.76 for predicting no change", "least_change_taken_as_resolved": "0.95 eV"}, "conduction offset": {"bar": "missed, with a mean error in a change of 0.70 eV, against a bar of 0.35 and 1.42 for predicting no change", "least_change_taken_as_resolved": "0.95 eV"}}}, "warnings": ["Nothing tests how far the two crystals would react in time, or whether this interface could be grown. Other faces, endings or oxygen contents can give very different values."], "substrate": {"formula": "MoTe2", "space_group": "P6_3/mmc", "lattice_lengths_A": [3.546, 3.546, 14.239], "face": "(0001)", "cells_in_the_ending": 1, "outer_planes_before_relaxing": "Te, Mo at 1.8 Å", "on_the_relaxed_bare_face": "each element's outermost atom lies at a depth of 0.0 Å for Te and 1.8 Å for Mo", "hse06_gap_eV": 1.21, "r2scan_rvv10_gap_without_spin_orbit_coupling_eV": 0.9, "spin_orbit_coupling_included": true, "bare_ionisation_energy_eV": 5.14, "bare_electron_affinity_eV": 3.93}, "film": {"formula": "MgH2", "space_group": "P4_2/mnm", "lattice_lengths_A": [4.468, 4.468, 2.988], "face": "(100)", "cells_in_the_ending": 1, "outer_planes_before_relaxing": "H, Mg at 0.9 Å, H at 1.7 Å, H at 2.2 Å", "on_the_relaxed_bare_face": "each element's outermost atom lies at a depth of 0.0 Å for H and 1.0 Å for Mg", "note": "The lattice lengths are the unstrained crystal's, and the bare levels the strained film's.", "hse06_gap_eV": 4.88, "r2scan_rvv10_gap_without_spin_orbit_coupling_eV": 4.37, "spin_orbit_coupling_included": false, "bare_ionisation_energy_eV": 7.14, "bare_electron_affinity_eV": 2.26}, "fit": "4 cells of MgH₂(100) on 5 of MoTe₂(0001), with [001] along [1-100], in 54.4 Å² and 168 atoms; the film is strained by +2.8% and −0.8% in the plane and −0.7% along its normal", "values": {"valence_offset_eV": -1.83, "conduction_offset_eV": 1.84, "work_of_separation_J_per_m2": 0.23, "shortest_distance_across_A": 3.06, "interface_dipole_eV": 0.17, "alignment": "straddling (type I), with the lower conduction edge in MoTe₂ and the higher valence edge in MoTe₂"}, "standard_errors": {}, "definitions": {"valence_offset_eV": "The film's valence edge less the substrate's.", "conduction_offset_eV": "The film's conduction edge less the substrate's.", "work_of_separation_J_per_m2": "The energy to part the interface into two relaxed slabs, with the film still strained.", "shortest_distance_across_A": "The shortest distance between an atom of the substrate and one of the film.", "interface_dipole_eV": "How far joining raises the film's levels against the substrate's, from where a common vacuum level puts them."}, "search": ["the learned potential PET-MAD, with D3's dispersion, relaxed 32 placings, and has a work of separation of 0.32 J/m² for this one", "MoTe₂ ends, before relaxing and in one cell of its face, in Te, Mo at 1.8 Å", "MgH₂ ends, before relaxing and in one cell of its face, in H, Mg at 0.9 Å, H at 1.7 Å, H at 2.2 Å"], "other_endings": [], "bonding": "shortest distance across 3.06 Å (H–Te, the film's atom first); contacts within 1.17 times their covalent radii and 0.7 Å of both atoms' shortest: none", "structure": {"cell_A": [[0.0, 6.142, 0.0], [-8.865, -3.071, 0.0], [0.0, 0.0, 60.48]], "symbols": "Te Mo Te Te Mo Te Te Mo Te Te Mo Te Te Mo Te Te Mo Te Te Mo Te Te Mo Te Te Mo Te Te Mo Te Te Mo Te Te Mo Te Te Mo Te Te Mo Te Te Mo Te Te Mo Te Te Mo Te Te Mo Te Te Mo Te Te Mo Te H Mg H H Mg H H Mg H H Mg H H Mg H H Mg H H Mg H H Mg H H Mg H H Mg H H Mg H H Mg H H Mg H H Mg H H Mg H H Mg H H Mg H H Mg H H Mg H H Mg H H Mg H H Mg H H Mg H H Mg H H Mg H H Mg H H Mg H H Mg H H Mg H H Mg H H Mg H H Mg H H Mg H H Mg H H Mg H H Mg H", "substrate_atoms": 60, "positions_from_the_learned_potential_A": [[-5.32, 1.02, 6.75], [-7.1, 2.05, 8.54], [-5.32, 1.02, 10.33], [-7.09, 2.05, 13.81], [-5.32, 1.02, 15.6], [-7.09, 2.05, 17.4], [-5.32, 1.02, 20.93], [-7.09, 2.05, 22.72], [-5.32, 1.02, 24.52], [-7.08, 2.06, 28.01], [-5.31, 1.02, 29.8], [-7.08, 2.05, 31.56], [-1.78, 1.02, 6.75], [-3.55, 2.05, 8.54], [-1.78, 1.02, 10.33], [-3.55, 2.05, 13.81], [-1.77, 1.02, 15.6], [-3.55, 2.05, 17.4], [-1.77, 1.02, 20.93], [-3.55, 2.05, 22.72], [-1.77, 1.02, 24.52], [-3.54, 2.05, 28.01], [-1.76, 1.03, 29.82], [-3.55, 2.05, 31.59], [-3.55, 4.09, 6.75], [-5.33, -1.02, 8.54], [-3.55, 4.09, 10.33], [-5.32, -1.02, 13.81], [-3.55, 4.09, 15.6], [-5.32, -1.02, 17.4], [-3.55, 4.09, 20.93], [-5.32, -1.02, 22.72], [-3.55, 4.09, 24.52], [-5.31, -1.03, 28.01], [-3.54, 4.1, 29.82], [-5.3, -1.02, 31.61], [-7.1, -2.05, 6.75], [-0.01, 2.05, 8.54], [-7.1, -2.05, 10.33], [0.0, 2.05, 13.81], [-7.09, -2.05, 15.6], [0.0, 2.05, 17.4], [-7.09, -2.05, 20.93], [0.0, 2.05, 22.72], [-7.09, -2.05, 24.52], [-8.86, -1.03, 28.01], [-7.09, -2.03, 29.82], [-8.86, -1.02, 31.63], [-0.0, 4.09, 6.75], [-1.78, 5.12, 8.54], [-0.01, 4.09, 10.33], [-1.77, 5.12, 13.81], [0.0, 4.09, 15.6], [-1.77, 5.12, 17.4], [0.0, 4.09, 20.93], [-1.77, 5.12, 22.72], [0.0, 4.09, 24.52], [-1.76, 5.12, 28.01], [-8.85, 1.01, 29.8], [-1.74, 5.12, 31.58], [-5.51, 3.56, 53.73], [-6.06, -1.04, 52.78], [-2.71, 3.56, 51.95], [-4.88, -1.04, 51.32], [-3.95, 3.57, 50.51], [-3.09, -1.04, 49.65], [-5.3, 3.57, 49.14], [-6.17, -1.04, 48.31], [-2.61, 3.57, 47.45], [-4.83, -1.04, 46.94], [-3.96, 3.57, 46.09], [-3.08, -1.04, 45.24], [-5.3, 3.57, 44.73], [-6.17, -1.04, 43.87], [-2.61, 3.57, 43.01], [-4.83, -1.04, 42.51], [-3.96, 3.57, 41.66], [-3.08, -1.04, 40.8], [-5.3, 3.57, 40.3], [-6.18, -1.04, 39.45], [-2.63, 3.56, 38.63], [-4.84, -1.04, 38.07], [-3.95, 3.56, 37.25], [-3.0, 5.1, 36.47], [-5.16, 3.56, 35.77], [-6.25, -1.03, 35.0], [-2.51, 3.56, 34.14], [-1.08, 3.56, 53.73], [-1.62, 5.1, 52.78], [-7.14, 0.49, 51.95], [-0.45, 5.1, 51.32], [-8.39, 0.5, 50.51], [-7.53, 2.03, 49.65], [-0.86, 3.57, 49.14], [-1.74, 5.1, 48.31], [-7.04, 0.5, 47.45], [-0.39, 5.1, 46.94], [-8.39, 0.5, 46.09], [-7.51, 2.03, 45.24], [-0.87, 3.57, 44.73], [-1.74, 5.1, 43.87], [-7.04, 0.5, 43.01], [-0.39, 5.1, 42.51], [-8.39, 0.5, 41.66], [-7.51, 2.03, 40.8], [-0.87, 3.57, 40.3], [-1.74, 5.1, 39.45], [-7.06, 0.49, 38.63], [-0.41, 5.1, 38.07], [-8.38, 0.49, 37.25], [-7.44, 2.03, 36.49], [-0.72, 3.57, 35.76], [-1.85, 5.1, 35.01], [-6.95, 0.5, 34.14], [-5.51, 0.49, 53.73], [-6.06, 2.03, 52.78], [-2.71, 0.49, 51.95], [-4.88, 2.03, 51.32], [-3.95, 0.5, 50.51], [-3.09, 2.03, 49.65], [-5.3, 0.5, 49.14], [-6.17, 2.03, 48.31], [-2.61, 0.5, 47.45], [-4.83, 2.03, 46.94], [-3.96, 0.5, 46.09], [-3.08, 2.03, 45.24], [-5.3, 0.49, 44.73], [-6.17, 2.03, 43.87], [-2.61, 0.5, 43.01], [-4.83, 2.03, 42.51], [-3.96, 0.5, 41.66], [-3.08, 2.03, 40.8], [-5.3, 0.49, 40.3], [-6.18, 2.03, 39.45], [-2.63, 0.49, 38.63], [-4.84, 2.03, 38.07], [-3.95, 0.49, 37.25], [-2.99, 2.03, 36.48], [-5.16, 0.49, 35.77], [-6.28, 2.04, 35.03], [-2.52, 0.51, 34.15], [-1.08, 0.49, 53.73], [-1.62, 2.03, 52.78], [-7.14, 3.56, 51.95], [-0.45, 2.03, 51.32], [-8.39, -2.57, 50.51], [-7.53, -1.04, 49.65], [-0.86, 0.5, 49.14], [-1.74, 2.03, 48.31], [-7.04, 3.57, 47.45], [-0.39, 2.03, 46.94], [-8.39, -2.57, 46.09], [-7.51, -1.04, 45.24], [-0.87, 0.49, 44.73], [-1.74, 2.03, 43.87], [-7.04, 3.57, 43.01], [-0.39, 2.03, 42.51], [-8.39, -2.57, 41.66], [-7.51, -1.04, 40.8], [-0.87, 0.49, 40.3], [-1.75, 2.03, 39.45], [-7.06, 3.57, 38.63], [-0.41, 2.03, 38.07], [-8.38, -2.57, 37.25], [-7.43, -1.04, 36.47], [-0.72, 0.49, 35.76], [-1.83, 2.03, 35.02], [-6.94, 3.58, 34.15]], "relaxed_positions_A": [[-5.32, 1.02, 6.75], [-7.1, 2.05, 8.54], [-5.32, 1.02, 10.33], [-7.09, 2.05, 13.81], [-5.32, 1.02, 15.6], [-7.09, 2.05, 17.4], [-5.32, 1.02, 20.93], [-7.09, 2.05, 22.72], [-5.32, 1.02, 24.52], [-7.08, 2.05, 27.98], [-5.31, 1.01, 29.77], [-7.09, 2.04, 31.53], [-1.78, 1.02, 6.75], [-3.55, 2.05, 8.54], [-1.78, 1.02, 10.33], [-3.55, 2.05, 13.81], [-1.77, 1.02, 15.6], [-3.55, 2.05, 17.4], [-1.77, 1.02, 20.93], [-3.55, 2.05, 22.72], [-1.77, 1.02, 24.52], [-3.54, 2.04, 27.98], [-1.77, 1.03, 29.78], [-3.56, 2.04, 31.57], [-3.55, 4.09, 6.75], [-5.33, -1.02, 8.54], [-3.55, 4.09, 10.33], [-5.32, -1.02, 13.81], [-3.55, 4.09, 15.6], [-5.32, -1.02, 17.4], [-3.55, 4.09, 20.93], [-5.32, -1.02, 22.72], [-3.55, 4.09, 24.52], [-5.31, -1.04, 27.99], [-3.54, 4.08, 29.78], [-5.3, -1.03, 31.58], [-7.1, -2.05, 6.75], [-0.01, 2.05, 8.54], [-7.1, -2.05, 10.33], [0.0, 2.05, 13.81], [-7.09, -2.05, 15.6], [0.0, 2.05, 17.4], [-7.09, -2.05, 20.93], [0.0, 2.05, 22.72], [-7.09, -2.05, 24.52], [-8.86, -1.04, 27.98], [-7.09, -2.04, 29.78], [-8.87, -1.03, 31.6], [-0.0, 4.09, 6.75], [-1.78, 5.12, 8.54], [-0.01, 4.09, 10.33], [-1.77, 5.12, 13.81], [0.0, 4.09, 15.6], [-1.77, 5.12, 17.4], [0.0, 4.09, 20.93], [-1.77, 5.12, 22.72], [0.0, 4.09, 24.52], [-1.77, 5.11, 27.99], [-8.85, 1.0, 29.76], [-1.74, 5.11, 31.55], [-5.51, 3.56, 53.78], [-6.06, -1.04, 52.83], [-2.71, 3.56, 52.0], [-4.88, -1.04, 51.37], [-3.95, 3.57, 50.56], [-3.09, -1.04, 49.7], [-5.3, 3.57, 49.19], [-6.17, -1.04, 48.36], [-2.61, 3.57, 47.5], [-4.83, -1.04, 46.99], [-3.96, 3.57, 46.14], [-3.08, -1.04, 45.29], [-5.3, 3.57, 44.78], [-6.17, -1.04, 43.92], [-2.61, 3.57, 43.06], [-4.83, -1.04, 42.56], [-3.96, 3.57, 41.71], [-3.08, -1.04, 40.85], [-5.3, 3.57, 40.35], [-6.17, -1.04, 39.48], [-2.62, 3.57, 38.64], [-4.84, -1.04, 38.1], [-3.95, 3.57, 37.26], [-3.01, 5.11, 36.48], [-5.16, 3.56, 35.79], [-6.26, -1.03, 35.02], [-2.52, 3.56, 34.17], [-1.08, 3.56, 53.78], [-1.62, 5.1, 52.83], [-7.14, 0.49, 52.0], [-0.45, 5.1, 51.37], [-8.39, 0.5, 50.56], [-7.53, 2.03, 49.7], [-0.86, 3.57, 49.19], [-1.74, 5.1, 48.36], [-7.04, 0.5, 47.5], [-0.39, 5.11, 46.99], [-8.39, 0.5, 46.14], [-7.51, 2.03, 45.29], [-0.87, 3.57, 44.78], [-1.74, 5.1, 43.92], [-7.04, 0.5, 43.06], [-0.39, 5.11, 42.56], [-8.39, 0.5, 41.71], [-7.51, 2.03, 40.85], [-0.87, 3.57, 40.35], [-1.74, 5.1, 39.48], [-7.05, 0.5, 38.64], [-0.41, 5.1, 38.1], [-8.38, 0.5, 37.26], [-7.44, 2.03, 36.5], [-0.72, 3.58, 35.78], [-1.85, 5.11, 35.01], [-6.94, 0.5, 34.17], [-5.51, 0.49, 53.78], [-6.06, 2.03, 52.83], [-2.71, 0.49, 52.0], [-4.88, 2.03, 51.37], [-3.95, 0.5, 50.56], [-3.09, 2.03, 49.7], [-5.3, 0.5, 49.19], [-6.17, 2.03, 48.36], [-2.61, 0.5, 47.5], [-4.83, 2.04, 46.99], [-3.96, 0.5, 46.14], [-3.08, 2.03, 45.29], [-5.3, 0.5, 44.78], [-6.17, 2.03, 43.92], [-2.61, 0.5, 43.06], [-4.83, 2.04, 42.56], [-3.96, 0.5, 41.71], [-3.08, 2.03, 40.85], [-5.3, 0.5, 40.35], [-6.18, 2.03, 39.48], [-2.62, 0.5, 38.64], [-4.84, 2.03, 38.1], [-3.95, 0.5, 37.26], [-3.0, 2.03, 36.5], [-5.16, 0.51, 35.78], [-6.28, 2.04, 35.05], [-2.5, 0.53, 34.16], [-1.08, 0.49, 53.78], [-1.62, 2.03, 52.83], [-7.14, 3.56, 52.0], [-0.45, 2.03, 51.37], [-8.39, -2.57, 50.56], [-7.53, -1.04, 49.7], [-0.86, 0.5, 49.19], [-1.74, 2.03, 48.36], [-7.04, 3.57, 47.5], [-0.39, 2.04, 46.99], [-8.39, -2.57, 46.14], [-7.51, -1.04, 45.29], [-0.87, 0.5, 44.78], [-1.74, 2.03, 43.92], [-7.04, 3.57, 43.06], [-0.39, 2.04, 42.56], [-8.39, -2.57, 41.71], [-7.51, -1.04, 40.85], [-0.87, 0.5, 40.35], [-1.74, 2.03, 39.48], [-7.05, 3.57, 38.64], [-0.41, 2.03, 38.1], [-8.39, -2.57, 37.26], [-7.44, -1.04, 36.49], [-0.73, 0.49, 35.79], [-1.82, 2.04, 35.04], [-6.94, 3.59, 34.17]], "largest_force_eV_per_A": 0.02}, "run_times": ["structure search with the learned potential PET-MAD and D3 (168 atoms): 307 s on 16 vCPUs (AMD EPYC).", "r²SCAN+rVV10 potentials and edges of a bulk crystal in our DFT code, 2 runs (6 atoms): 4 s each on 16 vCPUs (AMD EPYC).", "HSE06 band edges of a bulk crystal in our DFT code, 2 runs (6 atoms): 4 to 31 s each on 16 vCPUs (AMD EPYC, Intel Xeon).", "r²SCAN+rVV10 relaxation of a slab in our DFT code, 3 runs (60 to 168 atoms): 37 to 284 s each on 16 vCPUs (AMD EPYC).", "r²SCAN+rVV10 single point of a slab in our DFT code, 3 runs (60 to 168 atoms): 42 to 277 s each on 16 vCPUs (AMD EPYC)."]}